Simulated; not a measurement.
{"formula": "SrSc4", "space_group": "I4/mmm", "property": "orbital make-up of the electronic states", "method": {"name": "r²SCAN, with Löwdin's projections of the states", "program": "our DFT code", "known_error": "In our tests on 61 crystals, our DFT code and VASP agreed within 0.05 eV on a centre and 1 point on a share nine times in ten, but another choice of orbitals often changes a share by 10 to 60% of itself, and typically moves a centre by 0.1 eV, or by 0.3 for an early metal's d and 0.7 for a metal's p."}, "notes": ["Our DFT code projects the states on free atoms' orbitals, made orthogonal by Löwdin's method, and our own script averages over energy, so counts and shares are approximate.", "A shell's centre is the mean energy of the middle 80% of its filled states, over all its element's atoms, and its marks are the means around their 10% and 90% points. Its count includes its share of the bonds, so a formally empty shell has one too.", "Energies are from the Fermi level, and states are counted down to −17 eV. A shell may have gaps between its marks, so its centre is a mean and needn't be a level. Weight in a distant band can pull a mark far out, and the centre too.", "Densities of states are of both spins, and are converged to about 5%, except beside narrow peaks and in dips. Those at the Fermi level are averaged over about 0.1 eV, so beside a steep edge they take in its tail.", "The rest of the states lies in shells that aren't named, such as most elements' outer s, or in no orbital, as between the atoms. Most metals' empty p shells aren't projected on, so their neighbours' counts and shares take in part of that weight.", "The empty d shell of Sr is projected on for the shares, and not for the counts.", "The d shells of Sr and Sc are wide enough to take in part of the neighbours' states, so their weight in the filled states and at the Fermi level can be too high.", "The remaining notes are on the crystal's structure and ground state.", "r²SCAN can give a metal moments that are too large, or that the real one lacks, and can choose the wrong order."], "caution": "The crystal's structure or ground state is in some doubt; see the notes after the results.", "structure": {"cell": {"a": 3.534, "c": 23.735}, "sites": [["Sc", "4e", 0, 0, 0.2081], ["Sc", "4e", 0, 0, 0.3747], ["Sr", "2a", 0, 0, 0]], "relaxed_in": "r²SCAN", "starting_structure": "a guess, made by putting other elements into a known structure and scaling its cell"}, "values": {"filled_shells": {"Sc 3d": {"electrons_per_atom": 1.9, "centre_eV": -0.9, "lower_mark_eV": -1.9, "upper_mark_eV": -0.3}}, "states_at_the_fermi_level_per_eV_per_atom": 0.47, "mean_states_per_eV_per_atom_in_ranges_from_the_fermi_level": {"−1.5 to 0 eV": 1.14, "−0.3 to 0 eV": 0.62, "0 to 0.3 eV": 0.81, "0 to 1.5 eV": 1.87}, "shares_at_the_fermi_level_percent": {"Sc 3d": 70, "Sr 4d": 11, "the rest": 18}, "states_at_the_fermi_level_per_eV_per_atom_of_its_element": {"Sc 3d": 0.41, "Sr 4d": 0.27}}, "ground_state": {"method": "r²SCAN", "program": "our DFT code", "energy_above_hull_meV_per_atom": 170, "magnetic_order": "antiferromagnetic"}, "notes_on_the_results": {"notes": ["Within 1.5 eV of the Fermi level the density of states, per eV and atom and averaged over about 0.1 eV, is highest (2.81) at +0.75 eV. Within 1.5 eV of the Fermi level it is lowest (0.47) at the Fermi level.", "The remaining notes are on the crystal's structure and ground state.", "The crystal's relaxation moved far from the starting structure."]}, "run_times": {"this_property": ["Our DFT code, r²SCAN single point with density of states, 2 runs (10 atoms, 300 k-points, 1,083-point k-mesh for the density of states, spin-polarised): 57 to 60 s each on 16 vCPUs (AMD EPYC).", "Of these, the runs added for the analysis of the shells (methods run: r²SCAN) used 16 vCPU-minutes.", "Of these, the runs added for the analysis of the Fermi level (methods run: r²SCAN) used 15 vCPU-minutes.", "A calculation may also rest on runs that weren't added for it."]}}